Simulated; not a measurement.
{"material": "P6/mmm SrPd₅(10-10) on Pnma CaZrO₃(010)", "family": "metals on semiconductors and insulators", "design": {"substrate": "CaZrO3", "film": "SrPd5", "fit": 1}, "method": "One abrupt interface between two stoichiometric slabs in vacuum, at 0 K, with the film strained to the substrate. Indices are on the axes of each space group's standard setting. Each crystal was relaxed beforehand in r²SCAN+rVV10 in VASP. The learned potential PET-MAD ranked its faces and endings, and with D3 chose the arrangement, and but for magnetic metals and some other magnets set the film's thinning and inner displacements and each slab's far face, which DFT holds as they are. r²SCAN+rVV10 in our DFT code (PAW, 480 eV, dipole correction) relaxed up to 6 Å on each side of the interface, and the same atoms of each slab alone, for up to three pairs of endings. The values are those of the pair with the highest work of separation less the cost of its two cuts, which is the potential's less what the bare slabs gain in DFT. Band edges are those of the unstrained bulk crystals in HSE06, plus any spin–orbit shift from r²SCAN in VASP, lined up by the atoms' potentials in each slab's middle, and followed to the interface along any field there.", "check_against_measurements": {"summary": "The barriers were compared with published measurements on 249 pairs, whatever face was measured and with a pair's two barriers related by its measured gap, and were 0.45 eV off for electrons and 0.53 for holes (root mean square), with the largest misses on wide gaps. Their differences between two substrates under one metal beat predicting none, though for electrons only narrowly without the gaps of over 5 eV, but those between two metals on one substrate didn't: they were 0.44 eV off against 0.38, though 70% of those measured at 0.2 eV or more had the right sign. The works were compared with those of 62 pairs, mostly from liquid drops on ceramics or glass and then raised by 28% (the median by which the solid metals' calculated surface energies exceed their liquids' measured surface tensions), and were 0.76 J/m² too high on average, most of all on nitrides, SiC and diamond, and their differences were worse than predicting none (1.04 against 0.54 J/m²). The dipole is unchecked. Where two metals' barriers were calculated to differ by 0.65 eV or more, the measured difference was typically a third of that, so a ranking of metals is the calculation's, and may not hold in real contacts. The 25 electron barriers that were calculated at 0.6 eV or less, with 1.5 eV or more for holes, were 0.5 eV too low on average. About a fifth of the library was added after this comparison: most of its magnets, ordered alloys and semimetals, every crystal of over 24 atoms, and those with Pr, Nd or a noble gas. Eleven electron barriers with those metals, seven of them Cr's, were then 0.77 eV off, or 0.43 without Cr on BN, which was 2.2 eV too low. Three more were stopped unfinished.", "properties": {"electron barrier": {"bar": "missed, with an error in a change of substrate of 0.63 eV, against a bar of 0.40 and 1.31 for predicting no change", "least_change_taken_as_resolved": "0.65 eV"}, "hole barrier": {"bar": "missed, with an error in a change of substrate of 0.80 eV, against a bar of 0.40 and 1.71 for predicting no change", "least_change_taken_as_resolved": "0.8 eV"}}, "failed": {"a barrier's change between two metals on one substrate": "an error of 0.44 eV, against a bar of 0.40 and 0.38 for predicting no change", "work of separation": "an error in a change of 1.04 J/m², against a bar of 0.45 and 0.54 for predicting no change"}}, "known_limit": "Against measurements of liquid metals on crystals with a gap, this method's works of separation did worse than predicting no change. They are those of ideal, clean faces, and can be many times the measured ones, above all on diamond, SiC and nitrides.", "warnings": ["Nothing tests how far the two crystals would react in time, or whether this interface could be grown. Other faces, endings or oxygen contents can give very different values."], "substrate": {"formula": "CaZrO3", "space_group": "Pnma", "lattice_lengths_A": [5.766, 7.999, 5.572], "face": "(010)", "cells_in_the_ending": 1, "outer_planes_before_relaxing": "O₂, Zr₂ at 0.5 Å, O₂ at 0.9 Å, Ca₂O₂ at 2.5 Å", "on_the_relaxed_bare_face": "each element's outermost atom lies at a depth of 0.0 Å for O, 0.4 Å for Zr and 2.2 Å for Ca", "hse06_gap_eV": 5.63, "r2scan_rvv10_gap_without_spin_orbit_coupling_eV": 4.57, "spin_orbit_coupling_included": true, "bare_ionisation_energy_eV": 7.04, "bare_electron_affinity_eV": 1.41}, "film": {"formula": "SrPd5", "space_group": "P6/mmm", "lattice_lengths_A": [5.387, 5.387, 4.39], "face": "(10-10)", "cells_in_the_ending": 1, "outer_planes_before_relaxing": "SrPd, Pd at 1.6 Å, Pd₂ at 2.3 Å", "on_the_relaxed_bare_face": "each element's outermost atom lies at a depth of 0.0 Å for Pd and 0.2 Å for Sr", "note": "The lattice lengths are the unstrained crystal's, and the bare levels the strained film's.", "bare_work_function_eV": 3.03}, "fit": "4 cells of SrPd₅(10-10) on 3 of CaZrO₃(010), with [1-210] along [001], in 96.4 Å² and 222 atoms; the film is strained by +3.4% and −1.5% in the plane and −0.5% along its normal", "values": {"electron_barrier_eV": 1.71, "hole_barrier_eV": 3.92, "work_of_separation_J_per_m2": 1.35, "shortest_distance_across_A": 2.42, "interface_dipole_eV": -0.09}, "standard_errors": {"work_of_separation_J_per_m2": 0.09, "electron_barrier_eV": 0.39, "hole_barrier_eV": 0.39, "interface_dipole_eV": 1.36, "shortest_distance_across_A": 0.17}, "definitions": {"electron_barrier_eV": "The substrate's conduction edge less the Fermi level.", "hole_barrier_eV": "The Fermi level less the substrate's valence edge.", "work_of_separation_J_per_m2": "The energy to part the interface into two relaxed slabs, with the film still strained.", "shortest_distance_across_A": "The shortest distance between an atom of the substrate and one of the film.", "interface_dipole_eV": "How far joining raises the film's levels against the substrate's, from where a common vacuum level puts them.", "standard_errors": "Rough allowances for tied endings, a field in a slab, charge in r²SCAN's bands or a semimetal's gap on the k-mesh. They aren't statistical, and leave out the method's own error."}, "search": ["the learned potential PET-MAD, with D3's dispersion, relaxed 32 placings of 4 pairs of endings, and has a work of separation of 1.33 J/m² for this one", "CaZrO₃ ends, before relaxing and in one cell of its face, in O₂, Zr₂ at 0.5 Å, O₂ at 0.9 Å, Ca₂O₂ at 2.5 Å", "SrPd₅ ends, before relaxing and in one cell of its face, in SrPd, Pd at 1.6 Å, Pd₂ at 2.3 Å"], "other_endings": ["in the same DFT with SrPd₅ ending in Pd, Pd₂ at 0.8 Å, Pd at 1.6 Å, which ranks 0.06 J/m² behind: electron barrier 2.70 eV, hole barrier 2.93 eV, dipole +1.21 eV and work of separation 1.29 J/m², with a bare work function of 5.33 eV for SrPd₅ and Pd–O nearest across (its joined cell's furthest atom, of Pd, moved 0.63 Å)", "in the same DFT with CaZrO₃ ending in Ca₂O₂, O₂ at 1.5 Å, Zr₂ at 2.0 Å, O₂ at 2.5 Å and SrPd₅ ending in Pd, Pd₂ at 0.8 Å, Pd at 1.6 Å, which ranks 0.17 J/m² behind: electron barrier 2.48 eV, hole barrier 3.15 eV, dipole +2.63 eV and work of separation 1.18 J/m², with a bare ionisation energy of 5.85 eV for CaZrO₃, a bare work function of 5.33 eV for SrPd₅ and Pd–O nearest across (its joined cell's furthest atom, of Pd, moved 0.64 Å)", "another pair of endings ties with the first, in this ranking or in the potential's alone, so its values could have come first"], "bonding": "shortest distance across 2.42 Å (Sr–O, the film's atom first); contacts within 1.17 times their covalent radii and 0.7 Å of both atoms' shortest: Sr–O 6.2 per nm² at 2.42–2.62 Å, Pd–Zr 4.2 per nm² at 2.76–2.83 Å", "structure": {"cell_A": [[5.572, 0.0, 0.0], [0.0, 17.297, 0.0], [0.0, 0.0, 46.08]], "symbols": "Ca Ca O O O O Zr Zr O O Ca Ca O O O O Zr Zr O O Ca Ca O O O O Zr Zr O O Ca Ca O O O O Zr Zr O O Ca Ca O O O O Zr Zr O O Ca Ca O O O O Zr Zr O O Ca Ca O O O O Zr Zr O O Ca Ca O O O O Zr Zr O O Ca Ca O O O O Zr Zr O O Ca Ca O O O O Zr Zr O O Ca Ca O O O O Zr Zr O O Ca Ca O O O O Zr Zr O O Ca Ca O O O O Zr Zr O O Ca Ca O O O O Zr Zr O O Ca Ca O O O O Zr Zr O O Pd Pd Pd Pd Sr Pd Pd Pd Pd Pd Sr Pd Pd Pd Pd Pd Sr Pd Pd Pd Pd Pd Sr Pd Pd Pd Pd Pd Sr Pd Pd Pd Pd Pd Sr Pd Pd Pd Pd Pd Sr Pd Pd Pd Pd Pd Sr Pd Pd Pd Pd Pd Sr Pd Pd Pd Pd Pd Sr Pd Pd Pd Pd Pd Sr Pd Pd Pd Pd Pd Sr Pd", "substrate_atoms": 150, "positions_from_the_learned_potential_A": [[2.93, 0.35, 6.95], [5.43, 3.23, 6.95], [3.32, 2.58, 6.77], [5.04, 5.46, 6.77], [1.05, 1.76, 8.29], [1.74, 4.64, 8.28], [0.02, 0.01, 8.7], [2.77, 2.89, 8.7], [4.54, 3.95, 9.12], [3.82, 1.06, 9.13], [2.84, 5.46, 10.75], [5.51, 2.58, 10.75], [2.19, 3.13, 10.74], [0.6, 0.25, 10.74], [3.88, 1.15, 12.27], [4.48, 4.03, 12.27], [2.79, 2.88, 12.73], [0.0, 0.0, 12.73], [1.69, 4.61, 13.18], [1.1, 1.73, 13.18], [2.71, 0.3, 14.73], [0.08, 3.18, 14.73], [3.38, 2.64, 14.73], [4.97, 5.53, 14.73], [1.1, 1.73, 16.27], [1.69, 4.61, 16.27], [0.0, 0.0, 16.73], [2.79, 2.88, 16.73], [4.48, 4.03, 17.18], [3.88, 1.15, 17.18], [2.86, 5.46, 18.73], [5.5, 2.58, 18.73], [2.19, 3.12, 18.73], [0.6, 0.24, 18.73], [3.89, 1.16, 20.24], [4.48, 4.03, 20.28], [2.77, 2.87, 20.7], [5.56, 17.29, 20.71], [1.7, 4.61, 21.18], [1.09, 1.73, 21.16], [2.66, 0.21, 22.75], [0.08, 3.16, 22.73], [3.41, 2.59, 22.72], [4.98, 5.54, 22.73], [1.21, 1.59, 24.13], [1.58, 4.46, 24.15], [5.52, 0.06, 24.69], [2.8, 2.89, 24.6], [4.41, 4.04, 25.07], [3.95, 1.24, 25.3], [2.93, 6.11, 6.95], [5.43, 8.99, 6.95], [3.32, 8.35, 6.77], [5.04, 11.22, 6.77], [1.05, 7.53, 8.29], [1.74, 10.41, 8.28], [0.02, 5.78, 8.7], [2.77, 8.66, 8.7], [4.54, 9.71, 9.12], [3.82, 6.83, 9.13], [2.84, 11.23, 10.75], [5.51, 8.34, 10.75], [2.19, 8.9, 10.74], [0.6, 6.01, 10.74], [3.88, 6.92, 12.27], [4.48, 9.8, 12.27], [2.79, 8.65, 12.73], [0.0, 5.77, 12.73], [1.69, 10.38, 13.18], [1.1, 7.5, 13.18], [2.71, 6.07, 14.73], [0.08, 8.95, 14.73], [3.38, 8.41, 14.73], [4.97, 11.29, 14.73], [1.1, 7.5, 16.27], [1.69, 10.38, 16.27], [0.0, 5.77, 16.73], [2.79, 8.65, 16.73], [4.48, 9.8, 17.18], [3.88, 6.92, 17.18], [2.86, 11.23, 18.73], [5.5, 8.35, 18.73], [2.19, 8.89, 18.73], [0.6, 6.0, 18.73], [3.91, 6.93, 20.27], [4.47, 9.81, 20.24], [2.8, 8.64, 20.71], [0.02, 5.75, 20.72], [1.69, 10.37, 21.16], [1.12, 7.48, 21.17], [2.71, 6.05, 22.79], [0.13, 8.87, 22.75], [3.41, 8.46, 22.74], [4.95, 11.24, 22.72], [1.24, 7.35, 24.19], [1.58, 10.24, 24.14], [5.56, 5.77, 24.7], [2.83, 8.7, 24.69], [4.41, 9.88, 25.31], [3.96, 6.97, 25.1], [2.93, 11.88, 6.95], [5.43, 14.76, 6.95], [3.32, 14.11, 6.77], [5.04, 16.99, 6.77], [1.05, 13.29, 8.29], [1.74, 16.18, 8.28], [0.02, 11.54, 8.7], [2.77, 14.42, 8.7], [4.54, 15.48, 9.12], [3.82, 12.6, 9.13], [2.84, 16.99, 10.75], [5.51, 14.11, 10.75], [2.19, 14.66, 10.74], [0.6, 11.78, 10.74], [3.88, 12.68, 12.27], [4.48, 15.56, 12.27], [2.79, 14.41, 12.73], [0.0, 11.53, 12.73], [1.69, 16.15, 13.18], [1.1, 13.26, 13.18], [2.71, 11.83, 14.73], [0.08, 14.72, 14.73], [3.38, 14.18, 14.73], [4.97, 17.06, 14.73], [1.1, 13.26, 16.27], [1.69, 16.15, 16.27], [0.0, 11.53, 16.73], [2.79, 14.41, 16.73], [4.48, 15.56, 17.18], [3.88, 12.68, 17.18], [2.86, 16.99, 18.73], [5.5, 14.11, 18.73], [2.19, 14.65, 18.73], [0.6, 11.77, 18.73], [3.88, 12.68, 20.28], [4.45, 15.57, 20.27], [2.77, 14.4, 20.72], [0.01, 11.51, 20.7], [1.66, 16.13, 21.17], [1.08, 13.25, 21.18], [2.7, 11.82, 22.74], [0.07, 14.7, 22.79], [3.37, 14.19, 22.73], [4.94, 17.11, 22.74], [1.2, 13.11, 24.15], [1.54, 16.0, 24.19], [5.56, 11.53, 24.6], [2.8, 14.42, 24.7], [4.39, 15.63, 25.1], [3.95, 12.68, 25.06], [4.17, 2.94, 39.31], [5.54, 5.1, 38.68], [2.81, 5.1, 38.68], [1.39, 2.94, 38.09], [4.17, 2.94, 36.4], [1.39, 5.1, 36.41], [1.39, 2.94, 34.87], [2.78, 5.1, 34.11], [5.57, 5.1, 34.11], [4.17, 2.94, 33.34], [1.39, 2.95, 31.75], [4.22, 5.07, 31.81], [4.15, 2.94, 30.27], [0.06, 5.06, 29.46], [2.85, 5.12, 29.46], [1.74, 2.94, 28.49], [4.65, 2.85, 27.25], [1.36, 5.2, 27.08], [4.17, 7.26, 39.31], [5.54, 9.42, 38.68], [2.81, 9.42, 38.68], [1.39, 7.26, 38.09], [4.17, 7.27, 36.4], [1.39, 9.42, 36.41], [1.39, 7.26, 34.87], [2.78, 9.42, 34.11], [5.57, 9.43, 34.11], [4.17, 7.26, 33.34], [1.38, 7.26, 31.82], [4.13, 9.45, 31.81], [4.16, 7.26, 30.4], [5.54, 9.39, 29.52], [2.72, 9.47, 29.48], [1.42, 7.26, 28.74], [4.22, 7.35, 27.5], [1.38, 9.32, 27.1], [4.17, 11.59, 39.31], [5.54, 13.75, 38.68], [2.81, 13.75, 38.68], [1.39, 11.59, 38.09], [4.17, 11.59, 36.4], [1.39, 13.75, 36.41], [1.39, 11.59, 34.87], [2.78, 13.75, 34.11], [5.57, 13.75, 34.11], [4.17, 11.59, 33.34], [1.39, 11.6, 31.75], [4.13, 13.72, 31.81], [4.21, 11.59, 30.26], [5.51, 13.78, 29.47], [2.72, 13.7, 29.46], [1.03, 11.59, 28.49], [3.7, 11.5, 27.25], [1.42, 13.84, 27.08], [4.17, 15.91, 39.31], [5.54, 0.78, 38.68], [2.81, 0.78, 38.68], [1.39, 15.91, 38.09], [4.17, 15.92, 36.4], [1.39, 0.78, 36.41], [1.39, 15.91, 34.87], [2.78, 0.78, 34.11], [5.57, 0.78, 34.11], [4.17, 15.91, 33.34], [1.39, 15.91, 31.82], [4.23, 0.8, 31.81], [4.17, 15.91, 30.4], [0.07, 0.82, 29.48], [2.82, 0.76, 29.51], [1.38, 15.9, 28.74], [4.15, 16.0, 27.5], [1.4, 0.67, 27.1]], "relaxed_positions_A": [[2.93, 0.35, 6.95], [5.43, 3.23, 6.95], [3.32, 2.58, 6.77], [5.04, 5.46, 6.77], [1.05, 1.76, 8.29], [1.74, 4.64, 8.28], [0.02, 0.01, 8.7], [2.77, 2.89, 8.7], [4.54, 3.95, 9.12], [3.82, 1.06, 9.13], [2.84, 5.46, 10.75], [5.51, 2.58, 10.75], [2.19, 3.13, 10.74], [0.6, 0.25, 10.74], [3.88, 1.15, 12.27], [4.48, 4.03, 12.27], [2.79, 2.88, 12.73], [0.0, 0.0, 12.73], [1.69, 4.61, 13.18], [1.1, 1.73, 13.18], [2.71, 0.3, 14.73], [0.08, 3.18, 14.73], [3.38, 2.64, 14.73], [4.97, 5.53, 14.73], [1.1, 1.73, 16.27], [1.69, 4.61, 16.27], [0.0, 0.0, 16.73], [2.79, 2.88, 16.73], [4.48, 4.03, 17.18], [3.88, 1.15, 17.18], [2.86, 5.46, 18.73], [5.5, 2.58, 18.73], [2.19, 3.12, 18.73], [0.6, 0.24, 18.73], [3.89, 1.17, 20.23], [4.47, 4.04, 20.27], [2.78, 2.87, 20.71], [5.56, 17.29, 20.72], [1.7, 4.61, 21.19], [1.09, 1.73, 21.16], [2.65, 0.22, 22.76], [0.09, 3.17, 22.75], [3.41, 2.6, 22.72], [4.98, 5.54, 22.73], [1.21, 1.6, 24.15], [1.6, 4.47, 24.18], [5.53, 0.06, 24.7], [2.81, 2.88, 24.6], [4.43, 4.02, 25.06], [3.95, 1.23, 25.31], [2.93, 6.11, 6.95], [5.43, 8.99, 6.95], [3.32, 8.35, 6.77], [5.04, 11.22, 6.77], [1.05, 7.53, 8.29], [1.74, 10.41, 8.28], [0.02, 5.78, 8.7], [2.77, 8.66, 8.7], [4.54, 9.71, 9.12], [3.82, 6.83, 9.13], [2.84, 11.23, 10.75], [5.51, 8.34, 10.75], [2.19, 8.9, 10.74], [0.6, 6.01, 10.74], [3.88, 6.92, 12.27], [4.48, 9.8, 12.27], [2.79, 8.65, 12.73], [0.0, 5.77, 12.73], [1.69, 10.38, 13.18], [1.1, 7.5, 13.18], [2.71, 6.07, 14.73], [0.08, 8.95, 14.73], [3.38, 8.41, 14.73], [4.97, 11.29, 14.73], [1.1, 7.5, 16.27], [1.69, 10.38, 16.27], [0.0, 5.77, 16.73], [2.79, 8.65, 16.73], [4.48, 9.8, 17.18], [3.88, 6.92, 17.18], [2.86, 11.23, 18.73], [5.5, 8.35, 18.73], [2.19, 8.89, 18.73], [0.6, 6.0, 18.73], [3.91, 6.94, 20.26], [4.47, 9.81, 20.23], [2.8, 8.65, 20.72], [0.01, 5.75, 20.72], [1.69, 10.38, 21.17], [1.12, 7.49, 21.17], [2.7, 6.06, 22.81], [0.13, 8.87, 22.76], [3.42, 8.47, 22.74], [4.95, 11.24, 22.72], [1.24, 7.36, 24.19], [1.58, 10.25, 24.15], [5.56, 5.77, 24.7], [2.83, 8.7, 24.7], [4.41, 9.88, 25.31], [3.95, 6.97, 25.11], [2.93, 11.88, 6.95], [5.43, 14.76, 6.95], [3.32, 14.11, 6.77], [5.04, 16.99, 6.77], [1.05, 13.29, 8.29], [1.74, 16.18, 8.28], [0.02, 11.54, 8.7], [2.77, 14.42, 8.7], [4.54, 15.48, 9.12], [3.82, 12.6, 9.13], [2.84, 16.99, 10.75], [5.51, 14.11, 10.75], [2.19, 14.66, 10.74], [0.6, 11.78, 10.74], [3.88, 12.68, 12.27], [4.48, 15.56, 12.27], [2.79, 14.41, 12.73], [0.0, 11.53, 12.73], [1.69, 16.15, 13.18], [1.1, 13.26, 13.18], [2.71, 11.83, 14.73], [0.08, 14.72, 14.73], [3.38, 14.18, 14.73], [4.97, 17.06, 14.73], [1.1, 13.26, 16.27], [1.69, 16.15, 16.27], [0.0, 11.53, 16.73], [2.79, 14.41, 16.73], [4.48, 15.56, 17.18], [3.88, 12.68, 17.18], [2.86, 16.99, 18.73], [5.5, 14.11, 18.73], [2.19, 14.65, 18.73], [0.6, 11.77, 18.73], [3.89, 12.69, 20.27], [4.45, 15.58, 20.26], [2.77, 14.4, 20.72], [0.01, 11.52, 20.71], [1.66, 16.14, 21.17], [1.08, 13.26, 21.19], [2.7, 11.82, 22.76], [0.08, 14.71, 22.81], [3.38, 14.19, 22.73], [4.94, 17.12, 22.74], [1.19, 13.12, 24.19], [1.55, 16.01, 24.19], [5.55, 11.53, 24.61], [2.8, 14.42, 24.7], [4.4, 15.62, 25.11], [3.93, 12.67, 25.06], [4.18, 2.94, 39.27], [5.54, 5.1, 38.64], [2.82, 5.1, 38.64], [1.4, 2.94, 38.04], [4.18, 2.94, 36.36], [1.39, 5.1, 36.37], [1.39, 2.94, 34.83], [2.79, 5.1, 34.07], [5.57, 5.1, 34.07], [4.18, 2.94, 33.3], [1.39, 2.95, 31.7], [4.24, 5.07, 31.76], [4.14, 2.94, 30.25], [0.07, 5.04, 29.39], [2.85, 5.13, 29.41], [1.77, 2.94, 28.46], [4.67, 2.85, 27.24], [1.41, 5.21, 27.0], [4.18, 7.26, 39.27], [5.54, 9.42, 38.64], [2.82, 9.42, 38.64], [1.4, 7.26, 38.04], [4.18, 7.27, 36.36], [1.39, 9.42, 36.37], [1.39, 7.26, 34.83], [2.79, 9.42, 34.07], [5.57, 9.42, 34.07], [4.18, 7.26, 33.3], [1.39, 7.25, 31.78], [4.12, 9.45, 31.77], [4.16, 7.26, 30.38], [5.55, 9.39, 29.48], [2.72, 9.49, 29.43], [1.42, 7.26, 28.74], [4.22, 7.35, 27.49], [1.35, 9.3, 27.03], [4.18, 11.58, 39.27], [5.54, 13.75, 38.64], [2.82, 13.75, 38.64], [1.4, 11.58, 38.04], [4.18, 11.59, 36.36], [1.39, 13.75, 36.37], [1.39, 11.59, 34.83], [2.79, 13.75, 34.07], [5.57, 13.75, 34.07], [4.18, 11.59, 33.3], [1.4, 11.6, 31.71], [4.12, 13.72, 31.76], [4.23, 11.59, 30.25], [5.51, 13.78, 29.42], [2.72, 13.68, 29.39], [1.0, 11.59, 28.46], [3.68, 11.5, 27.24], [1.38, 13.86, 27.0], [4.18, 15.91, 39.27], [5.54, 0.77, 38.64], [2.82, 0.77, 38.64], [1.4, 15.91, 38.04], [4.18, 15.91, 36.36], [1.39, 0.77, 36.37], [1.39, 15.91, 34.83], [2.79, 0.77, 34.07], [5.57, 0.78, 34.07], [4.18, 15.91, 33.3], [1.39, 15.9, 31.78], [4.24, 0.8, 31.77], [4.17, 15.91, 30.38], [0.07, 0.83, 29.43], [2.81, 0.75, 29.48], [1.38, 15.9, 28.74], [4.15, 16.0, 27.49], [1.44, 0.65, 27.03]], "largest_force_eV_per_A": 0.025}, "run_times": ["structure search with the learned potential PET-MAD and D3 (222 atoms): 462 s on 16 vCPUs (AMD EPYC).", "r²SCAN+rVV10 potentials and edges of a bulk crystal in our DFT code (20 atoms): 6 s on 16 vCPUs (AMD EPYC).", "HSE06 band edges of a bulk crystal in our DFT code (20 atoms): 22 s on 60 vCPUs (AMD EPYC).", "r²SCAN+rVV10 relaxation of a slab in our DFT code, 7 runs (72 to 222 atoms): 178 to 2,811 s each on 16 vCPUs (AMD EPYC).", "r²SCAN+rVV10 single point of a slab in our DFT code, 3 runs (222 atoms): 338 to 507 s each on 60 vCPUs (AMD EPYC, Intel Xeon).", "r²SCAN+rVV10 single point of a slab in our DFT code, 4 runs (72 to 150 atoms): 95 to 407 s each on 16 vCPUs (AMD EPYC, Intel Xeon)."]}